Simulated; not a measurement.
{"formula": "Sr4CaB3N6", "space_group": "Im-3m", "property": "plasma frequency and Fermi velocity", "method": {"name": "r²SCAN", "program": "The DFT code and BoltzTraP2 26.3.1", "known_error": "In our tests on 28 metals, its plasma frequencies missed the measured ones by 13% in the median and were mostly too high, most of all in the magnets Fe and FeSn, at 1.7 and 2.6 times the measured."}, "notes": ["BoltzTraP2 interpolated the bands from 104 irreducible k-points. The sums over the Fermi surface are at 300 K, without spin–orbit coupling. The plasma frequency is Drude's, unscreened. All electrons are taken to have one mean free path λ, which isn't calculated. Correlations that make electrons heavier are left out."], "values": {"plasma_frequency_eV": 1.95, "rms_fermi_velocity_1e5_m_per_s": 2.12, "resistivity_times_mean_free_path_1e-16_ohm_m2": 31.0}, "structure": {"cell": {"a": 7.599}, "sites": [["Sr", "8c", 0.25, 0.25, 0.25], ["Ca", "2a", 0, 0, 0], ["B", "6b", 0, 0.5, 0.5], ["N", "12e", 0.3219, 0, 0]], "relaxed_in": "r²SCAN", "starting_structure": "a guess, made by putting other elements into another crystal's structure, and relaxing or resizing it with learned potentials"}, "ground_state": {"method": "r²SCAN", "program": "dft", "energy_above_hull_meV_per_atom": 15, "magnetic_order": "none"}, "notes_on_the_results": {"notes": ["On their own k-mesh, these sums have 0.51 states per eV and atom at the Fermi level.", "The remaining notes are on the crystal's structure and ground state.", "The ground state's Fermi level lies about 1.1 eV above a gap of about 2.6 eV, with 1 electron between them for every 14 atoms."]}, "run_times": {"this_property": ["r²SCAN single point with band energies, 2 runs (14 atoms, 6×6×6 k-mesh): 12 s (bands at 20 k-points) and 16 s (bands at 47 k-points) on 4 vCPUs (AMD EPYC).", "r²SCAN single point with band energies, 3 runs (14 atoms, 6×6×6 k-mesh): from 9 s (bands at 104 k-points) to 19 s (bands at 320 k-points) on 16 vCPUs (AMD EPYC), summing to 43 s.", "BoltzTraP2, band interpolation and Boltzmann transport, 3 runs (14 atoms): from 2 s (3 bands, 20 irreducible k-points) to 2 s (4 bands, 104 irreducible k-points) on 4 vCPUs (Intel Xeon), summing to 6 s.", "Together these used 14 vCPU-minutes."]}}